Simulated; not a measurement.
{"formula": "LaPdGe", "space_group": "I4_1md", "property": "Bader charges", "method": {"name": "r²SCAN, with Bader's analysis of the density", "program": "our DFT code", "known_error": "In our tests on over 100 crystals, our DFT code's and VASP's mean charges of an element differed by 0.01 e in the median, and by about 0.3 e at most, in perchlorates, where our DFT code's match a calculation with all the electrons."}, "notes": ["A Bader charge is not an oxidation state: in a salt it's usually smaller, and in an alloy it also counts how the atoms share the space.", "Our own script averages the atoms' charges, and gives any maximum of the density on a bond between two like atoms of a non-metal or metalloid to those atoms.", "Electrons between the atoms, as in an electride, count as an atom's unless the density has a maximum there."], "caution": "The crystal's structure or ground state is in some doubt; see the notes after the results.", "structure": {"cell": {"a": 4.287, "c": 15.123}, "sites": [["La", "4a", 0, 0, 0], ["Pd", "4a", 0, 0, 0.4154], ["Ge", "4a", 0, 0, 0.5813]], "relaxed_in": "r²SCAN", "starting_structure": "a guess, made by putting other elements into another crystal's structure, and relaxing or resizing it with learned potentials"}, "values": {"mean_charges_e": {"La": 1.61, "Pd": -0.95, "Ge": -0.65}, "mean_basin_volumes_Å3": {"La": 22.6, "Pd": 23.9, "Ge": 23.0}}, "ground_state": {"method": "r²SCAN", "program": "our DFT code", "energy_above_hull_meV_per_atom": 7, "magnetic_order": "none"}, "notes_on_the_results": {"notes": ["The remaining notes are on the crystal's structure and ground state.", "The crystal lies 7 meV per atom above another structure of this formula, one built by analogy with a form of PrPdGe, in space group Pnma."]}, "run_times": {"this_property": ["Our DFT code, r²SCAN single point with Bader charges (6 atoms, 800 k-points): 33 s on 4 vCPUs (AMD EPYC)."]}}